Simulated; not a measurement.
{"formula": "Cs3WS4", "space_group": "Pnma", "property": "magnetic ground state among collinear orders", "method": {"name": "r²SCAN+rVV10", "program": "dft", "known_error": "On insulators without a U in our tests, it told rightly whether a magnet has a net moment or is an antiferromagnet in 124 of 135, missed measured ordered moments by 0.4 μB on average, and gave an order to 9 of 22 that really have none. Its competing phases and elements may have used any of our builds. Put on one zero, their energies agreed within 0.13 meV per atom in nine of ten, but about one magnetic run in fifty ended in another state."}, "notes": ["The moments are spins alone, and a site's is that within a sphere whose radius is about 0.4 of its atom's shortest bond.", "The values with spin–orbit coupling rest on a further run, with no atom moved and the spins started along c. All the others leave it out.", "The magnetic orders were compared without spin–orbit coupling, which is strong on W, and can change which is lowest."], "caution": "Some of these results are doubtful; see the notes after them.", "values": {"magnetic_order": "antiferromagnetic", "kind_of_order_is_decided_in_this_method": true, "net_moment_μB_per_formula_unit": 0.0, "site_moments_μB": {"W": [0.43, -0.43]}, "with_spin_orbit": {"sizes_of_spin_moments_μB": {"W": 0.42}}, "without_it_on_the_same_k_points": {"sizes_of_spin_moments_μB": {"W": 0.43}}, "list_of_orders": [{"order": "the ground state's order (spins opposed in all of the W–W pairs at 6.70 Å and all at 7.22 Å)", "energy_meV_per_magnetic_atom": -4.4}, {"order": "spins opposed in all of the W–W pairs at 6.70 Å and half at 7.22 Å", "energy_meV_per_magnetic_atom": -3.1}, {"order": "spins opposed in half of the W–W pairs at 6.70 Å and all at 7.22 Å", "energy_meV_per_magnetic_atom": -2.4}, {"order": "spins opposed in none of the W–W pairs at 6.70 Å and half at 7.22 Å", "energy_meV_per_magnetic_atom": -2.2}, {"order": "parallel spins", "energy_meV_per_magnetic_atom": 0}]}, "structure": {"cell": {"a": 9.791, "b": 11.391, "c": 9.914}, "sites": [["Cs", "4c", 0.1501, 0.25, 0.0837], ["Cs", "8d", 0.0409, 0.5387, 0.294], ["W", "4c", 0.2256, 0.25, 0.519], ["S", "4c", 0.0158, 0.25, 0.4263], ["S", "4c", 0.214, 0.25, 0.7446], ["S", "8d", 0.1713, 0.5827, 0.9593]], "relaxed_in": "r²SCAN+rVV10", "starting_structure": "a guess, made by putting other elements into another crystal's structure, and relaxing or resizing it with learned potentials"}, "ground_state": {"method": "r²SCAN+rVV10", "program": "dft", "energy_above_hull_meV_per_atom": 0}, "notes_on_the_results": {"notes": ["By their coarse meshes of k-points, the list's energies can be several meV off.", "Spins are opposed in all of the W–W pairs at 6.70 Å and in all at 7.22 Å. The spins form alternating (100) layers, 4.9 Å apart. With its spins parallel, the net moment is 1.00 μB per formula unit, which counts the spin outside the spheres too.", "This is the lowest state found from 12 collinear starts. The list's distances and energies, per W, are from rougher runs with fewer k-points, on the structure relaxed from parallel spins. With the full k-points, and relaxed only where that promised a gain, this state lies 4.4 meV per W below parallel spins. Relaxing this order promised next to no gain, so its structure is the one to which the parallel start relaxed. The list leaves out further states, from −1.7 up.", "Calculated moments can open a gap as narrow as this crystal's in one that is really a metal, as r²SCAN's do in TaSe₂, though a real gap may also be wider."]}}